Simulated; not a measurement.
{"subject": "Diffusion of Cl along the coincidence interface of Cu(111) with N-terminated TiN(111)", "series": ["Solutes and the host's own atoms diffusing along the coincidence interface of Cu(111) with N-terminated TiN(111), in which the moving element changes", "Diffusion of Cl along interfaces of Cu (fcc), in which the liner or cap changes"], "method": "Plane-wave PAW r²SCAN, at a cutoff of 510 eV, with no spin–orbit coupling, zero-point energy, tunnelling or entropy. The periodic cell has 147 sites and one defect, 8.8 Å from its images. Its size is fixed, as are the atoms at its second interface, 14.0 Å away through the Cu and 8.9 Å on the other side. The perfect crystal's cell has 108 sites, and meshes that are about as dense. A learned potential proposed the defect's forms and the hops between them, some of several atoms at once, from 4.5 Å into the Cu, where heights are negative, to 1.0 Å beyond the interface. The guest wasn't tried on the sites of the TiN or inside that, where it may lie lower. An optimiser of ours then relaxed on r²SCAN's forces the forms that might be lowest, and the forms and saddles of the lowest routes, aiming at 0.03 eV/Å, on 6 k-points and with a Gaussian smearing of 0.25 eV. Those runs had no spin. It passed by those of the host's hops that the potential, corrected by the case's DFT results, put about 0.3 eV or more under their route's top. Each relaxed hop was traced from end to end, in steps that move no atom by more than about 1 Å, so a short one may have no points but its ends and its top. No frequencies were calculated. Each energy is a single point on 36 k-points, with a search for lower electronic states, extrapolated from a smearing of 0.15 eV. There the program solves a few k-points and interpolates to the rest, and the search's trials take a coarser mesh. The other methods are such single points on r²SCAN's deciding structures, on 36 k-points, scaled to their own volume of Cu: PBEsol (480 eV, lengths × 0.9964) and RPBE (480 eV, lengths × 1.0269). Lengths, charges and moments are r²SCAN's. A route is a chain of hops that carries Cl on without end, at least partly along the named direction, and its migration barrier is its highest point over that defect's lowest form. A guest and its vacancy or extra atom travel together, within about half the cell's width, so routes on which they part are left out. Each activation energy counts from the lowest state in its own cell, so where the interface binds the mover it can have a higher one than the crystal and still carry more. An activation energy adds the cost of forming that defect from the lowest state of Cl in the same cell, with the host's atoms taken from or given to the perfect crystal.", "known_errors": "In random cases without a gap, a second search, twice as hard and on another potential, changed the easiest direction's value by 0.03 eV on average (2% of the mean value), and by over 0.1 eV in 4 of 32, and the other direction's by 0.02 eV on average (1% of the mean value), and by over 0.1 eV in 3 of 32. In tests, mostly of metals' grain boundaries, a new search in a cell of about twice the area changed the easiest direction's value by 0.15 eV on average (8% of the mean value), and by over 0.1 eV in 7 of 12, and the other direction's by 0.13 eV on average (6% of the mean value), and by over 0.1 eV in 3 of 11. One ordered boundary or interface at 0 K isn't a real one, which is more disordered and has many routes.", "lab_check": "This sort missed its lab check, of activation energies along wires' interfaces. Differences between liners or caps were off by 0.39 eV, or 128% of their measured size. Real liners and caps are often amorphous, and ours are crystals.", "clean_interface": {"method": "r²SCAN", "surface_cells_of_wire_and_partner": [4, 3], "angle_between_their_shortest_lattice_vectors_deg": 30.0, "wire_strain_percent": 0, "partner_principal_strains_percent": [-2.4, -2.4], "wire_thickness_A": 14.0, "partner_thickness_A": 8.9, "wire_atoms_in_a_full_layer": 12, "wire_atoms_added_at_the_interface": 0, "wires_outer_layers": [{"atoms": 12, "spacing_from_the_partners_first_layer_A": 1.69}], "pairs_across_the_interface": {"Cu-N": {"shortest_A": 1.9, "within_2.44_A": {"pairs_per_nm2": 31.6, "mean_A": 2.13}}, "Cu-Ti": {"shortest_A": 2.81, "within_3.5_A": {"pairs_per_nm2": 27.1, "mean_A": 3.06}}}, "work_of_separation_J_m2": 2.07, "work_of_parting_one_layer_within_the_wire_J_m2": 3.47, "found_by": "learned potentials' searches over translations and the number of the wire's atoms, with the lowest forms relaxed in r²SCAN. The orientation and termination were chosen, and the interface was kept sharp."}, "in_the_perfect_crystal": [{"defect": "Cl on a site", "searched": {"PET-MAD": {"starts": 5, "forms": 1}, "r²SCAN": {"forms": 1}}, "forms": [{"form": "A", "Cl": {"neighbours_A": {"Cu": [2.6, 2.6, 2.61, 2.61, 2.61, 2.61, 2.61, 2.62, 2.62, 2.62, 2.62, 2.62]}, "next_atom_beyond_those_A": 3.58, "Voronoi_volume_A3": 12.6, "from_the_nearest_Cu_site_A": 0.01, "Bader_charge_e": -0.61}, "over_the_lowest_form_eV": {"r²SCAN": 0.0}}], "lowest_form_over_the_lowest_state_of_Cl_here_eV": {"r²SCAN": 0.0, "PBEsol": 0.0, "RPBE": 0.0}}, {"defect": "Cl in place of Cu, with one Cu vacancy", "searched": {"PET-MAD": {"starts": 20, "forms": 5, "paths": 17}, "r²SCAN": {"forms": 2, "paths": 1, "further_tops_looked_at": 3}}, "forms": [{"form": "A", "Cl": {"neighbours_A": {"Cu": [2.33, 2.33, 2.33, 2.33]}, "next_atom_beyond_those_A": 2.82, "Voronoi_volume_A3": 15.1, "from_the_nearest_Cu_site_A": 1.17, "Bader_charge_e": -0.59}, "emptiest_Cu_site_before_it_was_emptied": {"neighbours_A": {"Cu": [2.53, 2.53, 2.53, 2.53, 2.53, 2.53, 2.53, 2.53, 2.53, 2.53, 2.53, 2.53]}, "next_atom_beyond_those_A": 3.58, "Voronoi_volume_A3": 11.4}, "nearest_atom_to_that_site_now_A": 1.36, "Cl_to_that_A": 1.36, "over_the_lowest_form_eV": {"r²SCAN": 0.0}}, {"form": "B", "Cl": {"neighbours_A": {"Cu": [2.58, 2.58, 2.59, 2.59, 2.6, 2.6, 2.61, 2.62, 2.63, 2.63, 2.67, 2.68]}, "next_atom_beyond_those_A": 3.56, "Voronoi_volume_A3": 12.6, "from_the_nearest_Cu_site_A": 0.04, "Bader_charge_e": -0.61}, "emptiest_Cu_site_before_it_was_emptied": {"neighbours_A": {"Cu": [2.53, 2.53, 2.53, 2.53, 2.53, 2.53, 2.53, 2.53, 2.53, 2.53, 2.53, 2.53]}, "next_atom_beyond_those_A": 3.58, "Voronoi_volume_A3": 11.4}, "nearest_atom_to_that_site_now_A": 2.43, "Cl_to_that_A": 4.42, "over_the_lowest_form_eV": {"r²SCAN": 0.86}}], "lowest_form_over_the_lowest_state_of_Cl_here_eV": {"r²SCAN": 0.28, "PBEsol": 0.48, "RPBE": 0.24}, "main_hops": [{"hop": 1, "between_forms": ["A", "B"], "atoms_that_move_A": [["Cu", 2.44], ["Cl", 1.21]], "Cl_at_the_top": {"neighbours_A": {"Cu": [2.37, 2.4, 2.42, 2.52, 2.59, 2.71, 2.75, 2.82, 2.86, 2.86, 2.94]}, "next_atom_beyond_those_A": 3.04, "Voronoi_volume_A3": 13.3, "Bader_charge_e": -0.6}, "top_over_its_two_ends_eV": {"r²SCAN": [1.16, 0.3]}, "top_over_the_lowest_form_eV": {"r²SCAN": 1.16}}], "lowest_route_in_any_direction": {"hops_in_a_repeat": 7, "repeat_A": 2.53, "highest_hop": 1, "migration_barrier_eV": {"r²SCAN": 1.16, "PBEsol": 1.12, "RPBE": 1.01}}}, {"defect": "Cl as an interstitial, or on a site beside an interstitial Cu atom", "not_calculated": "The learned potential put this defect's forms, and any routes that it found, over 1 eV above another's."}], "at_the_interface": [{"defect": "Cl on a site", "searched": {"PET-MAD": {"starts": 20, "forms": 4}, "r²SCAN": {"forms": 1}}, "forms": [{"form": "A", "Cl": {"height_A": -1.37, "neighbours_A": {"Cu": [2.28, 2.29, 2.33, 2.52, 2.6, 2.61, 2.66, 2.7, 2.7], "N": [2.71, 2.72]}, "next_atom_beyond_those_A": 3.3, "Voronoi_volume_A3": 12.1, "from_the_nearest_Cu_site_A": 0.56, "Bader_charge_e": -0.58}, "over_the_lowest_form_eV": {"r²SCAN": 0.0}}], "lowest_form_over_the_lowest_state_of_Cl_here_eV": {"r²SCAN": 0.19, "PBEsol": 0.0, "RPBE": 0.29}}, {"defect": "Cl in place of Cu, with one Cu vacancy", "searched": {"PET-MAD": {"starts": 96, "forms": 54, "paths": 82}, "r²SCAN": {"forms": 8, "paths": 6, "further_tops_looked_at": 3}}, "forms": [{"form": "A", "Cl": {"height_A": -1.35, "neighbours_A": {"Cu": [2.2, 2.29, 2.32, 2.48, 2.56], "N": [2.61]}, "next_atom_beyond_those_A": 2.86, "Voronoi_volume_A3": 13.6, "from_the_nearest_Cu_site_A": 0.74, "Bader_charge_e": -0.56}, "emptiest_Cu_site_before_it_was_emptied": {"height_A": -0.81, "neighbours_A": {"N": [2.17, 2.18]}, "next_atom_beyond_those_A": 2.51, "Voronoi_volume_A3": 10.9}, "nearest_atom_to_that_site_now_A": 2.13, "Cl_to_that_A": 2.13, "over_the_lowest_form_eV": {"r²SCAN": 0.0}}, {"form": "B", "Cl": {"height_A": -1.34, "neighbours_A": {"Cu": [2.2, 2.3, 2.35, 2.45, 2.55], "N": [2.61]}, "next_atom_beyond_those_A": 2.87, "Voronoi_volume_A3": 13.6, "from_the_nearest_Cu_site_A": 0.7, "Bader_charge_e": -0.55}, "emptiest_Cu_site_before_it_was_emptied": {"height_A": -0.81, "neighbours_A": {"N": [2.17, 2.18]}, "next_atom_beyond_those_A": 2.51, "Voronoi_volume_A3": 10.9}, "nearest_atom_to_that_site_now_A": 2.16, "Cl_to_that_A": 2.16, "over_the_lowest_form_eV": {"r²SCAN": 0.02}}, {"form": "C", "Cl": {"height_A": -1.35, "neighbours_A": {"Cu": [2.2, 2.33, 2.4, 2.43, 2.48], "N": [2.6]}, "next_atom_beyond_those_A": 2.85, "Voronoi_volume_A3": 13.6, "from_the_nearest_Cu_site_A": 0.69, "Bader_charge_e": -0.55}, "emptiest_Cu_site_before_it_was_emptied": {"height_A": -0.81, "neighbours_A": {"N": [2.17, 2.18]}, "next_atom_beyond_those_A": 2.51, "Voronoi_volume_A3": 10.9}, "nearest_atom_to_that_site_now_A": 2.17, "Cl_to_that_A": 2.17, "over_the_lowest_form_eV": {"r²SCAN": 0.03}}, {"form": "D", "Cl": {"height_A": -1.29, "neighbours_A": {"Cu": [2.18, 2.33, 2.36, 2.44, 2.65], "N": [2.45]}, "next_atom_beyond_those_A": 2.9, "Voronoi_volume_A3": 13.7, "from_the_nearest_Cu_site_A": 0.7, "Bader_charge_e": -0.55}, "emptiest_Cu_site_before_it_was_emptied": {"height_A": -0.81, "neighbours_A": {"N": [2.17, 2.18]}, "next_atom_beyond_those_A": 2.51, "Voronoi_volume_A3": 10.9}, "nearest_atom_to_that_site_now_A": 1.95, "Cl_to_that_A": 1.95, "over_the_lowest_form_eV": {"r²SCAN": 0.08}}, {"form": "E", "Cl": {"height_A": -1.31, "neighbours_A": {"Cu": [2.3, 2.3, 2.31, 2.6, 2.63, 2.7, 2.7, 2.72, 2.72], "N": [2.41]}, "next_atom_beyond_those_A": 3.33, "Voronoi_volume_A3": 12.1, "from_the_nearest_Cu_site_A": 0.35, "Bader_charge_e": -0.57}, "emptiest_Cu_site_before_it_was_emptied": {"height_A": -0.81, "neighbours_A": {"N": [2.17, 2.18]}, "next_atom_beyond_those_A": 2.51, "Voronoi_volume_A3": 10.9}, "nearest_atom_to_that_site_now_A": 2.19, "Cl_to_that_A": 4.4, "over_the_lowest_form_eV": {"r²SCAN": 0.57}}], "lowest_form_over_the_lowest_state_of_Cl_here_eV": {"r²SCAN": 0.0, "PBEsol": 0.02, "RPBE": 0.0}, "main_hops": [{"hop": 1, "between_forms": ["C", "one that isn't listed"], "atoms_that_move_A": [["Cu", 2.51]], "Cu_at_the_top": {"height_A": -0.88, "neighbours_A": {"N": [1.92], "Cl": [2.22], "Cu": [2.3, 2.34]}, "next_atom_beyond_those_A": 2.88, "Voronoi_volume_A3": 13.9, "Bader_charge_e": 0.46}, "top_over_the_lowest_form_eV": {"r²SCAN": 0.67}}, {"hop": 2, "between_forms": ["C", "D"], "atoms_that_move_A": [["Cu", 2.64], ["Cl", 1.7]], "Cl_at_the_top": {"height_A": -1.34, "neighbours_A": {"Cu": [2.22, 2.3, 2.34, 2.51, 2.56, 2.61, 2.75], "N": [2.72]}, "next_atom_beyond_those_A": 2.89, "Voronoi_volume_A3": 12.7, "Bader_charge_e": -0.57}, "top_over_its_two_ends_eV": {"r²SCAN": [0.65, 0.6]}, "top_over_the_lowest_form_eV": {"r²SCAN": 0.68}}, {"hop": 3, "between_forms": ["E", "one that isn't listed"], "atoms_that_move_A": [["Cu", 2.27]], "Cu_at_the_top": {"height_A": -0.91, "neighbours_A": {"N": [1.92], "Cu": [2.29, 2.34, 2.39, 2.57]}, "next_atom_beyond_those_A": 2.78, "Voronoi_volume_A3": 13.4, "Bader_charge_e": 0.33}, "top_over_the_lowest_form_eV": {"r²SCAN": 0.69}}, {"hop": 4, "between_forms": ["E", "D"], "atoms_that_move_A": [["Cu", 2.27]], "Cu_at_the_top": {"height_A": -0.89, "neighbours_A": {"N": [1.92], "Cu": [2.3, 2.36, 2.39, 2.57]}, "next_atom_beyond_those_A": 2.81, "Voronoi_volume_A3": 13.3, "Bader_charge_e": 0.35}, "top_over_its_two_ends_eV": {"r²SCAN": [0.13, 0.62]}, "top_over_the_lowest_form_eV": {"r²SCAN": 0.7}}], "lowest_route_along_[-101]": {"hops_in_a_repeat": 7, "repeat_A": {"[-101]": 5.06, "[1-21]": 0.0}, "highest_hop": 4, "migration_barrier_eV": {"r²SCAN": 0.7, "PBEsol": 0.67, "RPBE": 0.69}}, "lowest_route_along_[1-21]": {"hops_in_a_repeat": 7, "repeat_A": {"[-101]": 2.53, "[1-21]": 4.38}, "highest_hop": 4, "migration_barrier_eV": {"r²SCAN": 0.7, "PBEsol": 0.67, "RPBE": 0.69}}}, {"defect": "Cl as an interstitial, or on a site beside an interstitial Cu atom", "not_calculated": "The learned potential put this defect's forms, and any routes that it found, over 1 eV above another's."}], "result": {"in the perfect crystal": {"carried_in_r²SCAN_by": "Cl in place of Cu, with one Cu vacancy", "activation_energy_eV": {"r²SCAN": 1.44, "PBEsol": 1.6, "RPBE": 1.25}}, "along [-101]": {"carried_in_r²SCAN_by": "Cl in place of Cu, with one Cu vacancy", "activation_energy_eV": {"r²SCAN": 0.7, "PBEsol": 0.69, "RPBE": 0.69}}, "along [1-21]": {"carried_in_r²SCAN_by": "Cl in place of Cu, with one Cu vacancy", "activation_energy_eV": {"r²SCAN": 0.7, "PBEsol": 0.69, "RPBE": 0.69}}, "segregation_energy_eV_negative_if_bound": {"r²SCAN": -0.64, "PBEsol": -0.31, "RPBE": -0.82}, "easiest_top_over_the_lowest_state_in_the_perfect_crystal_eV": {"r²SCAN": 0.06, "PBEsol": 0.39, "RPBE": -0.14}, "easiest_direction_less_the_perfect_crystal_eV": {"r²SCAN": -0.74, "PBEsol": -0.9, "RPBE": -0.56}, "agreement": "The methods agree on the sign. In r²SCAN, PBEsol and RPBE the activation energy is lower along the interface. They span 0.34 eV, or 38% of the largest.", "with_the_segregation_energy_counted": {"about": "That difference plus the segregation energy is the change in the activation energy of the flux of Cl, while it's dilute and in equilibrium with the perfect crystal. A strongly bound one soon fills its sites, and then gains less.", "easiest_direction_less_the_perfect_crystal_eV": {"r²SCAN": -1.38, "PBEsol": -1.21, "RPBE": -1.38}, "agreement": "The methods agree on the sign. In r²SCAN, PBEsol and RPBE that flux has a lower activation energy along the interface. They span 0.17 eV, or 12% of the largest."}, "log10_rates": {"about": "The common logarithm of (kT/h) exp(−E/kT), per second, with that activation energy as E. The prefactor is assumed, and entropies and correlation are left out, so it may be off by a few powers of ten.", "at_100_C": {"easiest direction": {"r²SCAN": 3.4, "PBEsol": 3.6, "RPBE": 3.6, "spread": 0.2}, "perfect crystal": {"r²SCAN": -6.6, "PBEsol": -8.7, "RPBE": -4.0, "spread": 4.7}}, "at_400_C": {"easiest direction": {"r²SCAN": 7.9, "PBEsol": 8.0, "RPBE": 8.0, "spread": 0.1}, "perfect crystal": {"r²SCAN": 2.4, "PBEsol": 1.2, "RPBE": 3.8, "spread": 2.6}}}}, "structures": {"of": "Cl in place of Cu, with one Cu vacancy, at the interface, relaxed in r²SCAN", "cell_A": [[7.5849, 4.3791, 0.0], [-7.5849, 4.3791, 0.0], [0.0, 0.0, 22.9093]], "interface_at_z_A": 11.45, "symbols": "Ti Ti Ti N N N Ti Ti Ti N N N Ti Ti Ti N N N Cu Cu Cu Cu Cu Cu Cu Cu Cu Cu Cu Cu N N N Ti Ti Ti N N N Ti Ti Ti N N N N N N Ti Ti Ti N N N Ti Ti Ti N N N N N N Ti Ti Ti N N N Ti Ti Ti N N N Cu Cu Cu Cu Cu Cu Cu Cu Cu Cu Cu Cu Cu Cu Cu Cu Cu Cu Cu Cu Cu Cu Cu Cu Cu Cu Cu Cu Cu Cu Cu Cu Cu Cu Cu Cu Cu Cu Cu Cu Cu Cu Cu Cu Cu Cu Cu Cu Cu Cu Cu Cu Cu Cu Cu Cu Cu Cu Cu Cu Cu Cu Cu Cu Cu Cu Cu Cu Cu Cu Cl", "lowest_form_A": [[1.69, 2.92, 18.44], [1.68, 0.01, 18.44], [4.21, 1.46, 18.44], [-0.0, 2.92, 19.38], [5.05, 0.01, 19.52], [2.52, 1.47, 19.52], [-0.84, 7.3, 18.44], [-0.85, 4.39, 18.44], [1.68, 5.84, 18.44], [-2.53, 7.3, 19.38], [2.52, 4.38, 19.52], [-0.0, 5.84, 19.52], [4.22, 7.3, 18.44], [4.21, 4.39, 18.44], [6.73, 5.84, 18.44], [2.52, 7.3, 19.38], [7.58, 4.38, 19.52], [5.05, 5.84, 19.52], [-0.0, 2.92, 21.28], [1.27, 0.71, 21.13], [3.8, 0.76, 21.13], [2.5, 2.93, 21.13], [-2.53, 7.3, 21.28], [-1.26, 5.09, 21.13], [1.27, 5.14, 21.13], [-0.03, 7.31, 21.13], [2.52, 7.3, 21.28], [3.8, 5.09, 21.13], [6.33, 5.14, 21.13], [5.03, 7.31, 21.13], [0.01, 2.92, 12.39], [5.07, 0.0, 12.28], [2.56, 1.42, 12.4], [3.38, 0.0, 13.35], [0.86, 1.44, 13.28], [3.36, 2.93, 13.31], [1.68, 0.0, 14.67], [4.22, 1.46, 14.68], [1.69, 2.92, 14.67], [2.52, 1.46, 15.9], [-0.01, 2.92, 15.89], [5.05, -0.0, 15.91], [0.84, 1.46, 17.12], [3.36, 2.92, 17.12], [3.37, 0.01, 17.12], [-2.54, 7.3, 12.38], [2.53, 4.43, 12.3], [-0.01, 5.83, 12.27], [0.87, 4.38, 13.32], [-1.68, 5.83, 13.35], [0.83, 7.31, 13.31], [-0.84, 4.38, 14.67], [1.68, 5.84, 14.67], [-0.84, 7.3, 14.67], [-0.0, 5.84, 15.89], [-2.54, 7.31, 15.9], [2.53, 4.39, 15.9], [-1.69, 5.84, 17.12], [0.84, 7.3, 17.12], [0.84, 4.38, 17.12], [2.53, 7.3, 12.4], [7.56, 4.37, 12.26], [5.05, 5.85, 12.29], [5.9, 4.38, 13.34], [3.37, 5.85, 13.37], [5.91, 7.3, 13.35], [4.21, 4.38, 14.67], [6.74, 5.84, 14.66], [4.22, 7.3, 14.68], [5.05, 5.84, 15.91], [2.53, 7.3, 15.9], [7.58, 4.38, 15.89], [3.37, 5.84, 17.12], [5.9, 7.3, 17.12], [5.9, 4.38, 17.12], [1.26, 2.18, 0.3], [2.53, 0.02, 0.31], [5.05, 0.01, 0.26], [3.77, 2.2, 0.3], [2.52, 1.47, 2.36], [1.25, 3.66, 2.34], [-1.28, 3.67, 2.35], [-0.01, 1.47, 2.35], [1.25, 0.74, 4.39], [-0.02, 2.94, 4.4], [2.52, 2.94, 4.39], [3.78, 0.74, 4.39], [2.52, -0.02, 6.41], [1.24, 2.21, 6.42], [3.8, 2.22, 6.42], [5.03, 0.03, 6.47], [1.18, 3.76, 8.41], [2.54, 1.35, 8.33], [-0.05, 1.46, 8.51], [-1.31, 3.7, 8.54], [3.74, 0.75, 10.67], [-0.08, 3.0, 10.49], [-1.27, 6.57, 0.31], [-0.0, 4.4, 0.31], [2.52, 4.39, 0.26], [1.24, 6.58, 0.31], [-0.01, 5.85, 2.37], [-1.26, 8.04, 2.36], [-3.8, 8.04, 2.35], [-2.54, 5.85, 2.35], [-1.28, 5.14, 4.41], [-2.53, 7.32, 4.4], [-0.0, 7.32, 4.42], [1.25, 5.12, 4.4], [-0.04, 4.42, 6.45], [-1.27, 6.6, 6.48], [1.25, 6.56, 6.48], [2.52, 4.4, 6.45], [-1.25, 8.07, 8.55], [-0.02, 5.9, 8.62], [-2.53, 5.87, 8.54], [-3.77, 8.1, 8.5], [0.07, 7.49, 10.63], [1.24, 5.23, 10.7], [-1.28, 5.22, 10.66], [-2.5, 7.38, 10.5], [3.79, 6.56, 0.31], [5.06, 4.4, 0.31], [7.58, 4.39, 0.26], [6.3, 6.58, 0.31], [5.05, 5.85, 2.37], [3.79, 8.04, 2.35], [1.25, 8.04, 2.35], [2.52, 5.84, 2.35], [3.79, 5.12, 4.41], [2.52, 7.29, 4.41], [5.04, 7.32, 4.42], [6.32, 5.13, 4.42], [5.06, 4.41, 6.48], [3.79, 6.57, 6.49], [6.29, 6.6, 6.49], [7.58, 4.4, 6.47], [3.8, 8.04, 8.54], [5.05, 5.87, 8.65], [2.52, 5.86, 8.57], [1.25, 8.04, 8.5], [5.06, 7.38, 10.66], [6.35, 5.18, 10.69], [3.76, 5.17, 10.72], [2.52, 7.37, 10.5], [2.17, 2.59, 10.1]], "top_of_the_easiest_route_A": [[1.69, 2.92, 18.44], [1.68, 0.01, 18.44], [4.21, 1.46, 18.44], [-0.0, 2.92, 19.38], [5.05, 0.01, 19.52], [2.52, 1.47, 19.52], [-0.84, 7.3, 18.44], [-0.85, 4.39, 18.44], [1.68, 5.84, 18.44], [-2.53, 7.3, 19.38], [2.52, 4.38, 19.52], [-0.0, 5.84, 19.52], [4.22, 7.3, 18.44], [4.21, 4.39, 18.44], [6.73, 5.84, 18.44], [2.52, 7.3, 19.38], [7.58, 4.38, 19.52], [5.05, 5.84, 19.52], [-0.0, 2.92, 21.28], [1.27, 0.71, 21.13], [3.8, 0.76, 21.13], [2.5, 2.93, 21.13], [-2.53, 7.3, 21.28], [-1.26, 5.09, 21.13], [1.27, 5.14, 21.13], [-0.03, 7.31, 21.13], [2.52, 7.3, 21.28], [3.8, 5.09, 21.13], [6.33, 5.14, 21.13], [5.03, 7.31, 21.13], [-0.01, 2.92, 12.55], [5.1, -0.01, 12.26], [2.51, 1.48, 12.28], [3.38, 0.01, 13.25], [0.83, 1.44, 13.34], [3.36, 2.91, 13.33], [1.69, -0.0, 14.66], [4.2, 1.45, 14.65], [1.69, 2.92, 14.69], [2.53, 1.45, 15.89], [-0.0, 2.92, 15.92], [5.04, -0.0, 15.89], [0.84, 1.46, 17.12], [3.36, 2.92, 17.12], [3.37, 0.0, 17.12], [-2.54, 7.29, 12.38], [2.52, 4.37, 12.25], [-0.01, 5.82, 12.26], [0.84, 4.38, 13.36], [-1.69, 5.82, 13.33], [0.82, 7.3, 13.34], [-0.85, 4.39, 14.69], [1.68, 5.84, 14.67], [-0.85, 7.29, 14.66], [-0.0, 5.85, 15.9], [-2.53, 7.3, 15.89], [2.53, 4.39, 15.9], [-1.69, 5.84, 17.12], [0.84, 7.3, 17.12], [0.84, 4.38, 17.12], [2.52, 7.3, 12.37], [7.56, 4.36, 12.28], [5.06, 5.84, 12.27], [5.89, 4.37, 13.34], [3.37, 5.83, 13.34], [5.9, 7.29, 13.37], [4.2, 4.38, 14.66], [6.73, 5.82, 14.69], [4.2, 7.3, 14.66], [5.05, 5.83, 15.9], [2.52, 7.3, 15.89], [7.58, 4.37, 15.9], [3.37, 5.84, 17.12], [5.89, 7.3, 17.12], [5.89, 4.38, 17.12], [1.27, 2.2, 0.3], [2.53, 0.03, 0.31], [5.05, 0.02, 0.26], [3.78, 2.21, 0.31], [2.53, 1.49, 2.36], [1.27, 3.68, 2.34], [-1.27, 3.69, 2.35], [0.0, 1.49, 2.34], [1.28, 0.77, 4.39], [0.0, 2.97, 4.39], [2.55, 2.97, 4.38], [3.8, 0.78, 4.42], [2.54, 0.06, 6.46], [1.29, 2.26, 6.4], [3.84, 2.27, 6.43], [5.05, 0.07, 6.48], [1.34, 3.76, 8.44], [2.6, 1.58, 8.42], [0.03, 1.42, 8.36], [-1.33, 3.78, 8.52], [2.66, 3.03, 10.63], [2.23, 0.68, 10.56], [-1.26, 6.58, 0.31], [0.0, 4.41, 0.31], [2.53, 4.4, 0.26], [1.25, 6.58, 0.31], [0.0, 5.87, 2.37], [-1.25, 8.06, 2.35], [-3.78, 8.07, 2.35], [-2.53, 5.87, 2.36], [-1.26, 5.15, 4.42], [-2.5, 7.36, 4.4], [0.01, 7.34, 4.41], [1.27, 5.15, 4.41], [0.0, 4.45, 6.47], [-1.25, 6.62, 6.48], [1.27, 6.61, 6.49], [2.56, 4.44, 6.44], [-1.23, 8.1, 8.54], [0.01, 5.94, 8.62], [-2.52, 5.91, 8.55], [-3.75, 8.11, 8.53], [0.09, 7.44, 10.65], [1.24, 5.14, 10.7], [-1.34, 5.24, 10.69], [-2.48, 7.36, 10.49], [3.8, 6.58, 0.31], [5.07, 4.41, 0.3], [7.58, 4.4, 0.26], [6.3, 6.59, 0.31], [5.06, 5.88, 2.37], [3.8, 8.06, 2.36], [1.27, 8.06, 2.35], [2.53, 5.87, 2.36], [3.81, 5.16, 4.42], [2.54, 7.34, 4.42], [5.06, 7.35, 4.42], [6.34, 5.16, 4.4], [5.09, 4.46, 6.48], [3.81, 6.64, 6.5], [6.32, 6.64, 6.45], [7.61, 4.4, 6.43], [3.78, 8.14, 8.6], [5.05, 5.94, 8.59], [2.54, 5.87, 8.52], [1.32, 8.11, 8.56], [4.97, 7.47, 10.71], [6.36, 5.13, 10.69], [3.88, 5.17, 10.64], [2.55, 7.16, 10.49], [0.12, 2.75, 10.14]]}, "run_times": ["search for forms and paths on the learned potential PET-MAD, 13 runs (107 to 147 atoms): 2 to 2,142 s each on 8 vCPUs (AMD EPYC, Intel Xeon).", "search for forms and paths on the learned potential PET-MAD, 2 runs (146 to 148 atoms): 689 to 3,501 s each on 16 vCPUs (AMD EPYC, Intel Xeon).", "r²SCAN relaxations of forms, paths and saddles in the DFT code, 20 runs (107 to 147 atoms): 175 to 2,258 s each on 8 vCPUs (AMD EPYC, Intel Xeon).", "r²SCAN single point, with a search for lower electronic states, in the DFT code, 10 runs (146 to 147 atoms): 42 to 60 s each on one H200.", "PBEsol stresses of the perfect crystal, for its lattice, in the DFT code (1 atoms): 4 s on 16 vCPUs (AMD EPYC).", "PBEsol single point, with a search for lower electronic states, in the DFT code, 5 runs (146 to 147 atoms): 24 to 34 s each on one H200.", "RPBE stresses of the perfect crystal, for its lattice, in the DFT code (1 atoms): 5 s on 16 vCPUs (AMD EPYC).", "RPBE single point, with a search for lower electronic states, in the DFT code, 5 runs (146 to 147 atoms): 29 to 31 s each on one H200.", "r²SCAN single point, with a search for lower electronic states, in the DFT code, 6 runs (107 to 147 atoms): 36 to 47 s each on one H100.", "PBEsol single point, with a search for lower electronic states, in the DFT code, 5 runs (107 to 147 atoms): 25 to 27 s each on one H100.", "RPBE single point, with a search for lower electronic states, in the DFT code, 5 runs (107 to 147 atoms): 23 to 43 s each on one H100."]}